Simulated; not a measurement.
{"material": "Fm-3m TaN(100) on P6₃mc CdS(11-20)", "family": "metals on semiconductors and insulators", "design": {"substrate": "CdS", "film": "TaN Fm-3m", "fit": 1}, "method": "One abrupt interface between two stoichiometric slabs in vacuum, at 0 K, with the film strained to the substrate. Indices are on the axes of each space group's standard setting. Each crystal was relaxed beforehand in r²SCAN+rVV10 in VASP. The learned potential PET-MAD ranked its faces and endings, and with D3 chose the arrangement, and but for magnetic metals and some other magnets set the film's thinning and inner displacements and each slab's far face, which DFT holds as they are. r²SCAN+rVV10 in our DFT code (PAW, 480 eV, dipole correction) relaxed up to 6 Å on each side of the interface, and the same atoms of each slab alone, for up to three pairs of endings. The values are those of the pair with the highest work of separation less the cost of its two cuts, which is the potential's less what the bare slabs gain in DFT. Band edges are those of the unstrained bulk crystals in HSE06, plus any spin–orbit shift from r²SCAN in VASP, lined up by the atoms' potentials in each slab's middle, and followed to the interface along any field there.", "check_against_measurements": {"summary": "The barriers were compared with published measurements on 249 pairs, whatever face was measured and with a pair's two barriers related by its measured gap, and were 0.45 eV off for electrons and 0.53 for holes (root mean square), with the largest misses on wide gaps. Their differences between two substrates under one metal beat predicting none, though for electrons only narrowly without the gaps of over 5 eV, but those between two metals on one substrate didn't: they were 0.44 eV off against 0.38, though 70% of those measured at 0.2 eV or more had the right sign. The works were compared with those of 62 pairs, mostly from liquid drops on ceramics or glass and then raised by 28% (the median by which the solid metals' calculated surface energies exceed their liquids' measured surface tensions), and were 0.76 J/m² too high on average, most of all on nitrides, SiC and diamond, and their differences were worse than predicting none (1.04 against 0.54 J/m²). The dipole is unchecked. Where two metals' barriers were calculated to differ by 0.65 eV or more, the measured difference was typically a third of that, so a ranking of metals is the calculation's, and may not hold in real contacts. The 25 electron barriers that were calculated at 0.6 eV or less, with 1.5 eV or more for holes, were 0.5 eV too low on average. About a fifth of the library was added after this comparison: most of its magnets, ordered alloys and semimetals, every crystal of over 24 atoms, and those with Pr, Nd or a noble gas. Eleven electron barriers with those metals, seven of them Cr's, were then 0.77 eV off, or 0.43 without Cr on BN, which was 2.2 eV too low. Three more were stopped unfinished.", "properties": {"electron barrier": {"bar": "missed, with an error in a change of substrate of 0.63 eV, against a bar of 0.40 and 1.31 for predicting no change", "least_change_taken_as_resolved": "0.65 eV"}, "hole barrier": {"bar": "missed, with an error in a change of substrate of 0.80 eV, against a bar of 0.40 and 1.71 for predicting no change", "least_change_taken_as_resolved": "0.8 eV"}}, "failed": {"a barrier's change between two metals on one substrate": "an error of 0.44 eV, against a bar of 0.40 and 0.38 for predicting no change", "work of separation": "an error in a change of 1.04 J/m², against a bar of 0.45 and 0.54 for predicting no change"}}, "known_limit": "Against measurements of liquid metals on crystals with a gap, this method's works of separation did worse than predicting no change. They are those of ideal, clean faces, and can be many times the measured ones, above all on diamond, SiC and nitrides.", "warnings": ["Nothing tests how far the two crystals would react in time, or whether this interface could be grown. Other faces, endings or oxygen contents can give very different values."], "caution": "Some of these results are doubtful; see the notes after them.", "substrate": {"formula": "CdS", "space_group": "P6_3mc", "lattice_lengths_A": [4.149, 4.149, 6.761], "face": "(11-20)", "cells_in_the_ending": 1, "outer_planes_before_relaxing": "Cd₂S₂, Cd₂S₂ at 2.1 Å", "on_the_relaxed_bare_face": "each element's outermost atom lies at a depth of 0.0 Å for S and 0.6 Å for Cd", "hse06_gap_eV": 2.19, "r2scan_rvv10_gap_without_spin_orbit_coupling_eV": 1.59, "spin_orbit_coupling_included": true, "bare_ionisation_energy_eV": 6.67, "bare_electron_affinity_eV": 4.48}, "film": {"formula": "TaN", "space_group": "Fm-3m", "lattice_lengths_A": [4.389, 4.389, 4.389], "face": "(100)", "cells_in_the_ending": 1, "outer_planes_before_relaxing": "TaN, TaN at 2.2 Å", "on_the_relaxed_bare_face": "each element's outermost atom lies at a depth of 0.0 Å for N and 0.4 Å for Ta", "note": "The lattice lengths are the unstrained crystal's, and the bare levels the strained film's.", "bare_work_function_eV": 3.05}, "fit": "5 cells of TaN(100) on 1 of CdS(11-20), with [031] along [0001], in 48.6 Å² and 96 atoms; the film is strained by +3.6% and −2.6% in the plane and +0.1% along its normal", "values": {"electron_barrier_eV": 0.08, "hole_barrier_eV": 2.11, "work_of_separation_J_per_m2": 1.02, "shortest_distance_across_A": 2.56, "interface_dipole_eV": -1.52}, "standard_errors": {"electron_barrier_eV": 0.2, "hole_barrier_eV": 0.2, "interface_dipole_eV": 0.2}, "definitions": {"electron_barrier_eV": "The substrate's conduction edge less the Fermi level.", "hole_barrier_eV": "The Fermi level less the substrate's valence edge.", "work_of_separation_J_per_m2": "The energy to part the interface into two relaxed slabs, with the film still strained.", "shortest_distance_across_A": "The shortest distance between an atom of the substrate and one of the film.", "interface_dipole_eV": "How far joining raises the film's levels against the substrate's, from where a common vacuum level puts them.", "standard_errors": "Rough allowances for tied endings, a field in a slab, charge in r²SCAN's bands or a semimetal's gap on the k-mesh. They aren't statistical, and leave out the method's own error."}, "search": ["the learned potential PET-MAD, with D3's dispersion, relaxed 32 placings, and has a work of separation of 1.01 J/m² for this one", "CdS ends, before relaxing and in one cell of its face, in Cd₂S₂, Cd₂S₂ at 2.1 Å", "TaN ends, before relaxing and in one cell of its face, in TaN, TaN at 2.2 Å"], "other_endings": [], "bonding": "shortest distance across 2.56 Å (Ta–S, the film's atom first); contacts within 1.17 times their covalent radii and 0.7 Å of both atoms' shortest: Ta–S 4.1 per nm² at 2.56–2.58 Å, Ta–Cd 2.1 per nm² at 2.81 Å", "structure": {"cell_A": [[6.761, 0.0, 0.0], [0.0, 7.187, 0.0], [0.0, 0.0, 44.8]], "symbols": "Cd Cd S S Cd Cd S S Cd Cd S S Cd Cd S S Cd Cd S S Cd Cd S S Cd Cd S S Cd Cd S S Cd Cd S S Ta N Ta N Ta N Ta N Ta N Ta N Ta N Ta N Ta N Ta N Ta N Ta N Ta N Ta N Ta N Ta N Ta N Ta N Ta N Ta N Ta N Ta N Ta N Ta N Ta N Ta N Ta N Ta N Ta N Ta N", "substrate_atoms": 36, "positions_from_the_learned_potential_A": [[6.43, 4.38, 7.8], [3.05, 2.8, 7.8], [4.12, 4.92, 7.18], [0.74, 2.27, 7.18], [6.75, 1.17, 9.3], [3.37, 6.02, 9.3], [4.19, 1.24, 9.4], [0.81, 5.95, 9.4], [6.74, 4.77, 11.49], [3.36, 2.42, 11.49], [4.19, 4.81, 11.42], [0.81, 2.37, 11.42], [0.0, 1.2, 13.52], [3.38, 5.99, 13.52], [4.22, 1.2, 13.52], [0.84, 5.99, 13.52], [0.0, 4.79, 15.59], [3.38, 2.4, 15.59], [4.22, 4.79, 15.59], [0.84, 2.4, 15.59], [0.0, 1.2, 17.67], [3.38, 5.99, 17.67], [4.22, 1.2, 17.67], [0.84, 5.99, 17.67], [6.69, 4.78, 19.66], [3.35, 2.36, 19.71], [4.16, 4.75, 19.77], [0.8, 2.42, 19.76], [6.71, 1.31, 21.86], [3.24, 5.91, 21.8], [4.18, 1.08, 21.8], [0.76, 6.13, 21.65], [6.6, 5.19, 23.76], [3.15, 2.4, 23.58], [4.03, 4.69, 23.86], [0.7, 2.73, 23.83], [0.4, 0.43, 37.27], [1.08, 2.59, 37.62], [1.07, 2.76, 35.35], [0.39, 0.62, 35.12], [0.38, 0.48, 32.92], [1.05, 2.62, 33.09], [1.09, 2.96, 30.92], [0.41, 0.83, 30.68], [0.42, 0.81, 28.47], [1.08, 2.97, 28.67], [1.01, 2.79, 26.37], [0.42, 0.78, 26.19], [1.75, 4.74, 37.27], [2.43, 6.9, 37.62], [2.43, 7.08, 35.35], [1.75, 4.93, 35.12], [1.73, 4.8, 32.92], [2.4, 6.93, 33.09], [2.41, 0.04, 30.93], [1.79, 5.09, 30.68], [1.8, 5.06, 28.46], [2.43, 0.01, 28.71], [2.44, 0.02, 26.52], [1.76, 5.06, 26.28], [4.46, 6.18, 37.27], [5.13, 1.15, 37.62], [5.13, 1.33, 35.35], [4.45, 6.36, 35.12], [4.44, 6.23, 32.92], [5.11, 1.18, 33.09], [5.14, 1.55, 30.9], [4.47, 6.5, 30.71], [4.44, 6.37, 28.5], [5.08, 1.29, 28.7], [5.13, 1.48, 26.53], [4.48, 6.6, 26.27], [5.81, 3.31, 37.27], [6.49, 5.46, 37.62], [6.48, 5.64, 35.35], [5.8, 3.49, 35.12], [5.79, 3.36, 32.92], [6.46, 5.49, 33.09], [6.55, 5.85, 30.92], [5.84, 3.73, 30.72], [5.75, 3.44, 28.52], [6.49, 5.69, 28.68], [6.57, 5.99, 26.49], [5.81, 3.67, 26.41], [3.11, 1.87, 37.27], [3.78, 4.03, 37.62], [3.78, 4.2, 35.35], [3.1, 2.05, 35.12], [3.09, 1.92, 32.92], [3.76, 4.06, 33.09], [3.78, 4.28, 30.92], [3.08, 2.16, 30.65], [3.08, 2.15, 28.42], [3.78, 4.24, 28.68], [3.81, 4.51, 26.39], [3.13, 2.23, 26.17]], "relaxed_positions_A": [[6.43, 4.38, 7.8], [3.05, 2.8, 7.8], [4.12, 4.92, 7.18], [0.74, 2.27, 7.18], [6.75, 1.17, 9.3], [3.37, 6.02, 9.3], [4.19, 1.24, 9.4], [0.81, 5.95, 9.4], [6.74, 4.77, 11.49], [3.36, 2.42, 11.49], [4.19, 4.81, 11.42], [0.81, 2.37, 11.42], [0.0, 1.2, 13.52], [3.38, 5.99, 13.52], [4.22, 1.2, 13.52], [0.84, 5.99, 13.52], [0.0, 4.79, 15.59], [3.38, 2.4, 15.59], [4.22, 4.79, 15.59], [0.84, 2.4, 15.59], [0.0, 1.2, 17.67], [3.38, 5.99, 17.67], [4.22, 1.2, 17.67], [0.84, 5.99, 17.67], [6.7, 4.76, 19.67], [3.35, 2.38, 19.73], [4.17, 4.77, 19.76], [0.82, 2.41, 19.76], [6.78, 1.33, 21.94], [3.31, 5.96, 21.85], [4.24, 1.13, 21.79], [0.83, 6.17, 21.55], [6.78, 5.4, 23.79], [3.22, 2.54, 23.53], [4.16, 4.78, 23.91], [0.78, 2.83, 23.85], [0.48, 0.49, 37.29], [1.16, 2.64, 37.64], [1.15, 2.82, 35.37], [0.47, 0.67, 35.14], [0.46, 0.54, 32.94], [1.13, 2.67, 33.12], [1.18, 3.08, 30.96], [0.5, 0.92, 30.71], [0.46, 0.97, 28.53], [1.21, 3.14, 28.67], [1.12, 2.82, 26.41], [0.52, 0.83, 26.2], [1.83, 4.8, 37.29], [2.51, 6.96, 37.64], [2.5, 7.13, 35.37], [1.82, 4.98, 35.14], [1.81, 4.85, 32.94], [2.48, 6.99, 33.12], [2.55, 0.23, 30.96], [1.85, 5.22, 30.75], [2.0, 5.24, 28.55], [2.49, 0.21, 28.71], [2.57, 0.16, 26.57], [1.86, 5.16, 26.36], [4.54, 6.24, 37.29], [5.21, 1.21, 37.64], [5.21, 1.38, 35.37], [4.53, 6.42, 35.14], [4.52, 6.29, 32.94], [5.19, 1.24, 33.12], [5.23, 1.64, 30.94], [4.57, 6.68, 30.75], [4.47, 6.44, 28.56], [5.1, 1.43, 28.71], [5.23, 1.56, 26.59], [4.62, 6.65, 26.34], [5.89, 3.36, 37.29], [6.56, 5.52, 37.64], [6.56, 5.7, 35.37], [5.88, 3.55, 35.14], [5.87, 3.41, 32.94], [6.54, 5.55, 33.12], [6.61, 5.97, 30.95], [5.92, 3.81, 30.76], [5.92, 3.51, 28.59], [6.59, 5.84, 28.69], [6.74, 6.08, 26.52], [5.91, 3.76, 26.5], [3.18, 1.92, 37.29], [3.86, 4.08, 37.64], [3.86, 4.26, 35.37], [3.18, 2.11, 35.14], [3.16, 1.98, 32.94], [3.83, 4.11, 33.12], [3.9, 4.51, 30.94], [3.2, 2.37, 30.7], [3.13, 2.28, 28.45], [3.94, 4.29, 28.7], [3.88, 4.62, 26.45], [3.25, 2.31, 26.17]], "largest_force_eV_per_A": 0.095}, "notes_on_the_results": {"warnings": ["The Fermi level has reached r²SCAN's own conduction band, whose carriers hold it back, so the barriers are less sure. The edges are read just behind the relaxed atoms."]}, "run_times": ["structure search with the learned potential PET-MAD and D3 (96 atoms): 169 s on 16 vCPUs (AMD EPYC).", "r²SCAN+rVV10 potentials and edges of a bulk crystal in our DFT code (4 atoms): 5 s on 16 vCPUs (Intel Xeon).", "HSE06 band edges of a bulk crystal in our DFT code (4 atoms): 23 s on 16 vCPUs (Intel Xeon).", "r²SCAN+rVV10 relaxation of a slab in our DFT code, 3 runs (36 to 96 atoms): 16 to 607 s each on 16 vCPUs (AMD EPYC).", "r²SCAN+rVV10 single point of a slab in our DFT code, 3 runs (36 to 96 atoms): 51 to 231 s each on 16 vCPUs (AMD EPYC, Intel Xeon)."]}